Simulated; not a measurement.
{"material": "amorphous Si₅₉Sr₂₈Al₁₃ oxynitride with 21% N", "family": "silicate, aluminate and oxynitride glasses", "design": {"Al": 13, "Mg": 0, "Sr": 28, "La": 0, "Y": 0, "Sc": 0, "Ta": 0, "Ti": 0, "nitrogen": 21}, "nominal_atomic_percent": {"Si": 23.62, "Sr": 11.21, "Al": 5.21, "O": 47.37, "N": 12.59}, "method": "One small cell of this glass, which a learned potential quenched from the melt. r²SCAN in the DFT code relaxed the atoms without spin, in a cell whose volume the potential had set, and HSE06 was run on the result. A gap lies between a cell's highest filled and lowest empty levels at Γ, so tail and defect states count. The formation energy is from the elements' crystals and O₂ and N₂ molecules, with no correction. The quench is many orders of magnitude faster than any real melt's, and the glass has no hydrogen or pores, so a deposited film may be denser or lighter. This composition may crystallise, unmix or lose nitrogen when it is really melted.", "check_against_measurements": "None of these values has been checked against measurements.", "atoms_in_the_cell": {"Al": 4, "N": 10, "O": 38, "Si": 19, "Sr": 9}, "shows_crystalline_order": false, "formation_energy_ev_per_atom": -2.647, "r2scan_gap_ev": 3.471, "hse06_gap_ev": 4.31, "relaxation": {"converged": true, "steps": 8, "energy_change_ev": -0.156, "largest_force_left_ev_per_angstrom": 0.05}, "structure_from_the_learned_potential": {"cubic_cell_side_angstrom": 10.43, "positions_angstrom": {"Al": [[8.723, 7.608, 9.948], [8.475, 2.623, 7.116], [6.929, 5.217, 3.804], [3.821, 8.283, 7.737]], "N": [[3.323, 4.168, 2.597], [8.646, 5.61, 4.227], [10.093, 7.82, 0.765], [7.21, 1.072, 4.585], [9.593, 2.33, 5.611], [1.167, 9.242, 4.59], [6.144, 4.961, 2.083], [5.716, 9.043, 4.583], [0.955, 4.18, 4.313], [6.215, 10.376, 7.052]], "O": [[1.74, 2.938, 6.629], [0.991, 5.565, 1.929], [9.089, 6.742, 8.373], [2.263, 6.808, 0.051], [8.332, 9.19, 5.621], [7.372, 6.553, 0.145], [6.126, 0.383, 9.668], [6.827, 3.067, 6.467], [5.37, 9.362, 1.305], [0.85, 5.332, 8.802], [3.807, 1.643, 7.756], [4.856, 7.256, 6.723], [1.222, 0.554, 7.876], [2.272, 7.387, 7.87], [5.756, 6.24, 4.611], [8.288, 1.215, 8.151], [8.086, 9.146, 9.079], [0.054, 5.553, 6.381], [5.235, 2.265, 1.954], [4.524, 8.594, 9.328], [8.641, 4.323, 0.989], [3.375, 7.412, 4.573], [9.207, 1.707, 0.683], [0.731, 6.77, 4.34], [5.822, 3.583, 4.158], [3.563, 5.267, 8.647], [1.964, 2.619, 9.298], [9.662, 0.391, 3.568], [3.598, 9.704, 6.759], [3.606, 0.459, 0.098], [2.117, 7.789, 2.332], [0.636, 3.124, 1.84], [4.752, 1.482, 5.412], [1.505, 1.525, 4.466], [6.358, 4.24, 9.88], [8.907, 4.139, 7.931], [1.647, 0.201, 2.289], [8.636, 2.695, 3.016]], "Si": [[4.58, 0.535, 6.799], [0.91, 0.193, 3.694], [1.067, 7.036, 1.21], [1.624, 4.227, 2.641], [1.889, 7.888, 3.974], [9.436, 3.012, 1.576], [7.145, 4.974, 0.658], [4.968, 3.74, 2.602], [9.913, 5.408, 7.916], [8.813, 1.634, 4.266], [6.886, 9.897, 5.462], [2.262, 6.144, 8.984], [5.019, 7.607, 5.093], [7.25, 0.006, 8.467], [10.211, 5.441, 4.725], [0.801, 2.737, 5.279], [2.112, 1.882, 7.897], [4.827, 9.898, 10.284], [6.16, 2.317, 5.188]], "Sr": [[4.529, 6.994, 1.239], [0.007, 9.131, 7.004], [9.073, 8.108, 3.472], [3.982, 0.28, 2.972], [0.99, 0.742, 0.087], [7.194, 0.792, 1.534], [2.764, 5.316, 6.104], [6.549, 5.491, 7.856], [4.233, 2.893, 10.008]]}}, "structure_relaxed_by_dft": {"cubic_cell_side_angstrom": 10.43, "positions_angstrom": {"Al": [[8.72, 7.566, 9.925], [8.481, 2.577, 7.158], [6.945, 5.245, 3.815], [3.798, 8.316, 7.695]], "N": [[3.33, 4.158, 2.605], [8.65, 5.666, 4.226], [10.083, 7.773, 0.72], [7.209, 1.096, 4.598], [9.592, 2.297, 5.646], [1.084, 9.211, 4.527], [6.155, 4.964, 2.105], [5.707, 9.084, 4.552], [0.928, 4.141, 4.31], [6.185, 10.356, 7.045]], "O": [[1.749, 2.963, 6.637], [0.982, 5.562, 1.952], [9.056, 6.652, 8.378], [2.288, 6.758, 0.053], [8.324, 9.223, 5.626], [7.357, 6.538, 0.152], [6.131, 0.38, 9.671], [6.832, 3.045, 6.51], [5.386, 9.308, 1.278], [0.879, 5.328, 8.778], [3.805, 1.621, 7.756], [4.838, 7.277, 6.684], [1.213, 0.606, 7.896], [2.268, 7.395, 7.864], [5.739, 6.306, 4.525], [8.309, 1.122, 8.133], [8.024, 9.072, 9.06], [0.036, 5.493, 6.386], [5.261, 2.281, 1.97], [4.506, 8.636, 9.278], [8.661, 4.344, 1.008], [3.378, 7.466, 4.526], [9.204, 1.729, 0.688], [0.792, 6.712, 4.385], [5.804, 3.613, 4.204], [3.592, 5.276, 8.617], [2.023, 2.663, 9.308], [9.657, 0.421, 3.552], [3.557, 9.717, 6.682], [3.635, 0.464, 0.153], [2.073, 7.804, 2.312], [0.643, 3.116, 1.839], [4.743, 1.504, 5.41], [1.491, 1.478, 4.524], [6.373, 4.216, 9.919], [8.951, 4.067, 7.979], [1.651, 0.24, 2.286], [8.636, 2.721, 3.028]], "Si": [[4.563, 0.532, 6.775], [0.897, 0.2, 3.672], [1.058, 7.012, 1.182], [1.622, 4.219, 2.644], [1.871, 7.875, 3.951], [9.443, 3.027, 1.583], [7.165, 4.965, 0.678], [4.974, 3.74, 2.625], [9.928, 5.352, 7.927], [8.811, 1.65, 4.271], [6.879, 9.913, 5.451], [2.284, 6.141, 8.965], [5.012, 7.651, 5.066], [7.226, 10.388, 8.46], [10.207, 5.418, 4.737], [0.797, 2.714, 5.308], [2.125, 1.916, 7.916], [4.83, 9.886, 10.282], [6.158, 2.329, 5.212]], "Sr": [[4.522, 6.973, 1.352], [0.009, 9.254, 6.95], [9.089, 8.114, 3.53], [3.974, 0.3, 2.876], [0.995, 0.801, 0.084], [7.206, 0.821, 1.535], [2.773, 5.324, 6.068], [6.564, 5.577, 7.976], [4.295, 2.844, 9.986]]}}, "run_times": ["a learned potential's quench at 7 K/ps in LAMMPS, 4 melts to a run, 4 runs (400 to 402 atoms): 3,430 to 4,405 s each on 4 vCPUs (AMD EPYC).", "a learned potential's quench of 6 small cells in LAMMPS (80 atoms): 447 s on 4 vCPUs (AMD EPYC).", "r²SCAN relaxation, 6 runs (80 atoms): 27 to 94 s each on 16 vCPUs (AMD EPYC, Intel Xeon).", "r²SCAN single point, 6 runs (80 atoms): 9 to 18 s each on 16 vCPUs (AMD EPYC, Intel Xeon).", "HSE06 single point, 6 runs (80 atoms): 18 to 21 s each on 16 vCPUs (AMD EPYC, Intel Xeon)."]}